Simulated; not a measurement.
{"formula": "AgAlP2S6", "space_group": "Fdd2", "property": "Raman spectrum", "method": {"name": "harmonic modes at Γ, from force constants, Born charges and Raman tensors by perturbation theory in r²SCAN, with Placzek's formula for a powder's areas at 532 nm and 300 K, off resonance", "program": "The DFT code, with our own scripts for the modes, their symmetries and their areas", "known_error": "In our tests on 40 insulators, half of 110 measured Raman lines were met within 1.4%, and nine in ten within 7%; the line of largest area was the one that is measured strongest in 8 of 10 crystals (whose spectra we took from memory), and no efficiency was set against a measured one."}, "notes": ["Strongest means of largest area. Widths aren't calculated, and a narrow line may stand taller.", "Only a few kinds of bond are examined in naming a mode's motion, so it may also stretch others.", "Polar modes are given at their transverse frequencies, with only the Raman area that is scattered within about 15 cm⁻¹ of those. Their longitudinal and oblique waves scatter at other frequencies, and are left out of the lines, the total and the shares.", "Stability away from Γ wasn't calculated.", "The remaining notes are on the crystal's structure and ground state.", "r²SCAN puts Cu's and Ag's filled d levels too high, so such a compound's gap is typically 0.6 to 1.1 eV too narrow, and can close."], "caution": "Some of these results are doubtful; see the notes after them.", "values": {"lines_allowed_by_symmetry": 57, "strongest_line_cm-1": 392, "strongest_line_percent_of_area": 38, "strongest_line_efficiency_1e-9_per_cm_per_sr": 1300, "total_efficiency_1e-9_per_cm_per_sr": 3400, "lines": [{"frequency_cm-1": 28, "symmetry": "B2", "area_percent_of_strongest": null, "kinetic_energy_and_motion": "Ag 84%"}, {"frequency_cm-1": 32, "symmetry": "B1", "area_percent_of_strongest": null, "kinetic_energy_and_motion": "Ag 86%"}, {"frequency_cm-1": 43, "symmetry": "A2", "area_percent_of_strongest": null, "kinetic_energy_and_motion": "Ag 99%"}, {"frequency_cm-1": 46, "symmetry": "A1", "area_percent_of_strongest": null, "kinetic_energy_and_motion": "Ag 71%, S 21%"}, {"frequency_cm-1": 54, "symmetry": "B2", "area_percent_of_strongest": 8, "kinetic_energy_and_motion": "S 58%, Ag 21%, P 16%"}, {"frequency_cm-1": 63, "symmetry": "B1", "area_percent_of_strongest": 8, "kinetic_energy_and_motion": "Ag 76%, S 17%"}, {"frequency_cm-1": 68, "symmetry": "B2", "area_percent_of_strongest": 1, "kinetic_energy_and_motion": "Ag 60%, S 30%"}, {"frequency_cm-1": 79, "symmetry": "B1", "area_percent_of_strongest": "<1", "kinetic_energy_and_motion": "S 70%, P 21%"}, {"frequency_cm-1": 106, "symmetry": "B2", "area_percent_of_strongest": 2, "kinetic_energy_and_motion": "S 70%, Al 18%"}, {"frequency_cm-1": 109, "symmetry": "A1", "area_percent_of_strongest": 7, "kinetic_energy_and_motion": "S 87%"}, {"frequency_cm-1": 114, "symmetry": "B1", "area_percent_of_strongest": "<1", "kinetic_energy_and_motion": "S 92%"}, {"frequency_cm-1": 115, "symmetry": "A2", "area_percent_of_strongest": "<1", "kinetic_energy_and_motion": "S 88%"}, {"frequency_cm-1": 122, "symmetry": "B2", "area_percent_of_strongest": 4, "kinetic_energy_and_motion": "S 87%"}, {"frequency_cm-1": 145, "symmetry": "A2", "area_percent_of_strongest": 3, "kinetic_energy_and_motion": "S 81%, P 19%"}, {"frequency_cm-1": 146, "symmetry": "B1", "area_percent_of_strongest": "<1", "kinetic_energy_and_motion": "S 62%, Al 22%, P 16%"}, {"frequency_cm-1": 148, "symmetry": "B1", "area_percent_of_strongest": 2, "kinetic_energy_and_motion": "S 78%, Al 16%"}, {"frequency_cm-1": 163, "symmetry": "A1", "area_percent_of_strongest": 2, "kinetic_energy_and_motion": "S 96%"}, {"frequency_cm-1": 164, "symmetry": "B2", "area_percent_of_strongest": "<1", "kinetic_energy_and_motion": "S 87%"}, {"frequency_cm-1": 170, "symmetry": "A2", "area_percent_of_strongest": "<1", "kinetic_energy_and_motion": "S 80%, P 19%"}, {"frequency_cm-1": 183, "symmetry": "A1", "area_percent_of_strongest": 11, "kinetic_energy_and_motion": "S 93%"}, {"frequency_cm-1": 189, "symmetry": "A2", "area_percent_of_strongest": "<1", "kinetic_energy_and_motion": "S 96%"}, {"frequency_cm-1": 197, "symmetry": "B1", "area_percent_of_strongest": "<1", "kinetic_energy_and_motion": "S 72%, Al 17%"}, {"frequency_cm-1": 201, "symmetry": "B2", "area_percent_of_strongest": 6, "kinetic_energy_and_motion": "S 73%"}, {"frequency_cm-1": 206, "symmetry": "A2", "area_percent_of_strongest": 5, "kinetic_energy_and_motion": "S 84%"}, {"frequency_cm-1": 211, "symmetry": "B1", "area_percent_of_strongest": "<1", "kinetic_energy_and_motion": "S 84%"}, {"frequency_cm-1": 214, "symmetry": "A1", "area_percent_of_strongest": 8, "kinetic_energy_and_motion": "S 87%"}, {"frequency_cm-1": 215, "symmetry": "A2", "area_percent_of_strongest": 8, "kinetic_energy_and_motion": "S 80%, Al 15%"}, {"frequency_cm-1": 217, "symmetry": "B2", "area_percent_of_strongest": 2, "kinetic_energy_and_motion": "S 68%, Al 25%"}, {"frequency_cm-1": 224, "symmetry": "A1", "area_percent_of_strongest": 10, "kinetic_energy_and_motion": "S 82%, P 16%"}, {"frequency_cm-1": 245, "symmetry": "B2", "area_percent_of_strongest": 6, "kinetic_energy_and_motion": "S 52%, P 40%"}, {"frequency_cm-1": 253, "symmetry": "A1", "area_percent_of_strongest": 8, "kinetic_energy_and_motion": "S 56%, Al 33%"}, {"frequency_cm-1": 254, "symmetry": "B1", "area_percent_of_strongest": 9, "kinetic_energy_and_motion": "S 71%, P 28%"}, {"frequency_cm-1": 256, "symmetry": "A2", "area_percent_of_strongest": "<1", "kinetic_energy_and_motion": "S 79%"}, {"frequency_cm-1": 282, "symmetry": "B1", "area_percent_of_strongest": 2, "kinetic_energy_and_motion": "S 59%, P 35%"}, {"frequency_cm-1": 284, "symmetry": "A2", "area_percent_of_strongest": 4, "kinetic_energy_and_motion": "S 95%"}, {"frequency_cm-1": 287, "symmetry": "A1", "area_percent_of_strongest": 3, "kinetic_energy_and_motion": "S 83%"}, {"frequency_cm-1": 291, "symmetry": "B2", "area_percent_of_strongest": 3, "kinetic_energy_and_motion": "S 74%, P 23%"}, {"frequency_cm-1": 302, "symmetry": "B2", "area_percent_of_strongest": 1, "kinetic_energy_and_motion": "Al 57%, S 42%"}, {"frequency_cm-1": 307, "symmetry": "B1", "area_percent_of_strongest": 2, "kinetic_energy_and_motion": "Al 72%, S 28%"}, {"frequency_cm-1": 315, "symmetry": "A1", "area_percent_of_strongest": 7, "kinetic_energy_and_motion": "S 66%, Al 33%"}, {"frequency_cm-1": 334, "symmetry": "A2", "area_percent_of_strongest": 1, "kinetic_energy_and_motion": "Al 62%, S 37%"}, {"frequency_cm-1": 337, "symmetry": "B1", "area_percent_of_strongest": 1, "kinetic_energy_and_motion": "S 57%, Al 38%"}, {"frequency_cm-1": 352, "symmetry": "B2", "area_percent_of_strongest": 1, "kinetic_energy_and_motion": "S 47%, Al 47%"}, {"frequency_cm-1": 392, "symmetry": "A1", "area_percent_of_strongest": 100, "kinetic_energy_and_motion": "S 83%, P 17%"}, {"frequency_cm-1": 392, "symmetry": "A2", "area_percent_of_strongest": "<1", "kinetic_energy_and_motion": "S 83%, P 16%"}, {"frequency_cm-1": 449, "symmetry": "B1", "area_percent_of_strongest": 1, "kinetic_energy_and_motion": "S 79%, P 20%; stretches P–S"}, {"frequency_cm-1": 454, "symmetry": "B2", "area_percent_of_strongest": 2, "kinetic_energy_and_motion": "S 73%, P 23%; stretches P–S"}, {"frequency_cm-1": 544, "symmetry": "A1", "area_percent_of_strongest": 7, "kinetic_energy_and_motion": "P 67%, S 32%; stretches P–S"}, {"frequency_cm-1": 558, "symmetry": "A2", "area_percent_of_strongest": "<1", "kinetic_energy_and_motion": "P 75%, S 25%; stretches P–S"}, {"frequency_cm-1": 568, "symmetry": "B2", "area_percent_of_strongest": 1, "kinetic_energy_and_motion": "P 61%, S 38%; stretches P–S"}, {"frequency_cm-1": 579, "symmetry": "B1", "area_percent_of_strongest": "<1", "kinetic_energy_and_motion": "P 61%, S 36%; stretches P–S"}, {"frequency_cm-1": 589, "symmetry": "A1", "area_percent_of_strongest": 6, "kinetic_energy_and_motion": "P 71%, S 28%; stretches P–S"}, {"frequency_cm-1": 590, "symmetry": "A1", "area_percent_of_strongest": 3, "kinetic_energy_and_motion": "P 62%, S 38%; stretches P–S"}, {"frequency_cm-1": 595, "symmetry": "A2", "area_percent_of_strongest": "<1", "kinetic_energy_and_motion": "P 65%, S 35%; stretches P–S"}, {"frequency_cm-1": 604, "symmetry": "B2", "area_percent_of_strongest": 1, "kinetic_energy_and_motion": "P 58%, S 40%; stretches P–S"}, {"frequency_cm-1": 606, "symmetry": "B1", "area_percent_of_strongest": 2, "kinetic_energy_and_motion": "P 58%, S 39%; stretches P–S"}, {"frequency_cm-1": 615, "symmetry": "A2", "area_percent_of_strongest": "<1", "kinetic_energy_and_motion": "P 62%, S 37%; stretches P–S"}], "optical_modes_by_where_symmetry_allows_them": {"Raman": "14A2", "Raman and infrared": "13A1 + 15B1 + 15B2"}, "mean_electronic_permittivity": 5.12}, "structure": {"cell": {"a": 7.941, "b": 10.835, "c": 20.786}, "sites": [["Ag", "8a", 0, 0, 0], ["Al", "8a", 0, 0, 0.3304], ["P", "16b", 0.1132, 0.4408, 0.671], ["S", "16b", 0.0054, 0.2762, 0.8421], ["S", "16b", 0.0205, 0.2442, 0.5043], ["S", "16b", 0.0297, 0.265, 0.6643]], "relaxed_in": "r²SCAN", "starting_structure": "a guess, made by putting other elements into another crystal's structure, and relaxing or resizing it with learned potentials"}, "ground_state": {"method": "r²SCAN", "program": "dft", "energy_above_hull_meV_per_atom": 0, "magnetic_order": "none"}, "notes_on_the_results": {"notes": ["Its lines under 50 cm⁻¹ aren't counted among the strongest, in the shares or in the efficiencies. They lie close to the laser's own line, and their areas go nearly as the inverse square of an unsure frequency. As calculated, and in percent of the strongest line above 50 cm⁻¹, those areas are 1 at 28, 5 at 32, under 1 at 43 and 14 at 46 cm⁻¹.", "In the vibration at 392 cm⁻¹, with the largest move of an atom taken as 0.1 Å, the first-order changes of length include +0.06 to +0.08 Å for P–S (2.02 to 2.05 Å long, and changing most at 2.05), +0.14 Å for P–P (2.21 Å long), −0.02 to +0.03 Å for Al–S (2.41 to 2.48 Å long) and −0.05 to −0.02 Å for Ag–S (2.78 to 2.85 Å long, and changing most at 2.85).", "For the three strongest lines above 50 cm⁻¹, the sites with at least 15% of the kinetic energy are: S3 (33%), S1 (28%), S2 (22%) and P (17%) in the A1 line at 392 cm⁻¹; S1 (61%) and S2 (17%) in the A1 line at 183 cm⁻¹; S2 (35%), S3 (26%), S1 (21%) and P (16%) in the A1 line at 224 cm⁻¹. An element's sites are numbered in the structure's order.", "With a least direct gap of only 2.47 eV in r²SCAN, the Raman strengths are rough, and in our test a gap of 1.2 eV gave ZnO the wrong strongest line. They grow fast as a gap narrows, so any error in the gap shows in them, and a laser of 2.33 eV that is near the real gap, or above it, gives other strengths, by resonance.", "The remaining notes are on the crystal's structure and ground state.", "Only estimates put some other structures of this formula higher, so one may still be lower. They rest on stored DFT results in the DFT code's r²SCAN+rVV10, shifted by a fit to the scale of the DFT code's r²SCAN. Only the shift depends on structures that a learned potential relaxed."]}, "run_times": {"this_property": ["r²SCAN DFPT Γ-point phonons, permittivity and Born charges with their ground state (20 atoms, 32 k-points, further k-points of its own for the field's response): 69 s on 16 vCPUs (Intel Xeon).", "r²SCAN DFPT Raman tensors and χ⁽²⁾ with their ground state (20 atoms, 4×4×4 k-mesh, further k-points of its own for the field's response): 3.3 min on 16 vCPUs (Intel Xeon).", "Together these used 71 vCPU-minutes."]}}